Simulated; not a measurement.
{"material": "P6₂22 NbGe₂(10-10) on Fddd Sc₂Te₃(001)", "family": "metals on semiconductors and insulators", "design": {"substrate": "Sc2Te3", "film": "NbGe2", "fit": 1}, "method": "One abrupt interface between two stoichiometric slabs in vacuum, at 0 K, with the film strained to the substrate. Indices are on the axes of each space group's standard setting. Each crystal was relaxed beforehand in r²SCAN+rVV10 in VASP. The learned potential PET-MAD ranked its faces and endings, and with D3 chose the arrangement, and but for magnetic metals and some other magnets set the film's thinning and inner displacements and each slab's far face, which DFT holds as they are. r²SCAN+rVV10 in our DFT code (PAW, 480 eV, dipole correction) relaxed up to 6 Å on each side of the interface, and the same atoms of each slab alone, for up to three pairs of endings. The values are those of the pair with the highest work of separation less the cost of its two cuts, which is the potential's less what the bare slabs gain in DFT. Band edges are those of the unstrained bulk crystals in HSE06, plus any spin–orbit shift from r²SCAN in VASP, lined up by the atoms' potentials in each slab's middle, and followed to the interface along any field there.", "check_against_measurements": {"summary": "The barriers were compared with published measurements on 249 pairs, whatever face was measured and with a pair's two barriers related by its measured gap, and were 0.45 eV off for electrons and 0.53 for holes (root mean square), with the largest misses on wide gaps. Their differences between two substrates under one metal beat predicting none, though for electrons only narrowly without the gaps of over 5 eV, but those between two metals on one substrate didn't: they were 0.44 eV off against 0.38, though 70% of those measured at 0.2 eV or more had the right sign. The works were compared with those of 62 pairs, mostly from liquid drops on ceramics or glass and then raised by 28% (the median by which the solid metals' calculated surface energies exceed their liquids' measured surface tensions), and were 0.76 J/m² too high on average, most of all on nitrides, SiC and diamond, and their differences were worse than predicting none (1.04 against 0.54 J/m²). The dipole is unchecked. Where two metals' barriers were calculated to differ by 0.65 eV or more, the measured difference was typically a third of that, so a ranking of metals is the calculation's, and may not hold in real contacts. The 25 electron barriers that were calculated at 0.6 eV or less, with 1.5 eV or more for holes, were 0.5 eV too low on average. About a fifth of the library was added after this comparison: most of its magnets, ordered alloys and semimetals, every crystal of over 24 atoms, and those with Pr, Nd or a noble gas. Eleven electron barriers with those metals, seven of them Cr's, were then 0.77 eV off, or 0.43 without Cr on BN, which was 2.2 eV too low. Three more were stopped unfinished.", "properties": {"electron barrier": {"bar": "missed, with an error in a change of substrate of 0.63 eV, against a bar of 0.40 and 1.31 for predicting no change", "least_change_taken_as_resolved": "0.65 eV"}, "hole barrier": {"bar": "missed, with an error in a change of substrate of 0.80 eV, against a bar of 0.40 and 1.71 for predicting no change", "least_change_taken_as_resolved": "0.8 eV"}}, "failed": {"a barrier's change between two metals on one substrate": "an error of 0.44 eV, against a bar of 0.40 and 0.38 for predicting no change", "work of separation": "an error in a change of 1.04 J/m², against a bar of 0.45 and 0.54 for predicting no change"}}, "known_limit": "Against measurements of liquid metals on crystals with a gap, this method's works of separation did worse than predicting no change. They are those of ideal, clean faces, and can be many times the measured ones, above all on diamond, SiC and nitrides.", "warnings": ["Nothing tests how far the two crystals would react in time, or whether this interface could be grown. Other faces, endings or oxygen contents can give very different values."], "caution": "Some of these results are doubtful; see the notes after them.", "substrate": {"formula": "Sc2Te3", "space_group": "Fddd", "lattice_lengths_A": [8.261, 11.688, 24.725], "face": "(001)", "cells_in_the_ending": 1, "outer_planes_before_relaxing": "ScTe₂, Sc₂Te₂ at 2.1 Å", "on_the_relaxed_bare_face": "each element's outermost atom lies at a depth of 0.0 Å for Te and 0.5 Å for Sc", "hse06_gap_eV": 0.33, "r2scan_rvv10_gap_without_spin_orbit_coupling_eV": 0.25, "spin_orbit_coupling_included": true, "bare_ionisation_energy_eV": 4.74, "bare_electron_affinity_eV": 4.41}, "film": {"formula": "NbGe2", "space_group": "P6_222", "lattice_lengths_A": [4.957, 4.957, 6.768], "face": "(10-10)", "cells_in_the_ending": 1, "outer_planes_before_relaxing": "Nb, Ge₂ at 0.7 Å, Ge at 1.4 Å, Nb₂ at 2.1 Å", "on_the_relaxed_bare_face": "each element's outermost atom lies at a depth of 0.0 Å for Nb and 0.2 Å for Ge", "note": "The lattice lengths are the unstrained crystal's, and the bare levels the strained film's.", "bare_work_function_eV": 3.79}, "fit": "3 cells of NbGe₂(10-10) on 2 of Sc₂Te₃(001), with [1-21-3] along [100], in 96.6 Å² and 161 atoms; the film is strained by −0.3% and −3.8% in the plane and +1.0% along its normal", "values": {"electron_barrier_eV": 0.17, "hole_barrier_eV": 0.15, "work_of_separation_J_per_m2": 1.08, "shortest_distance_across_A": 2.72, "interface_dipole_eV": -0.79}, "standard_errors": {"electron_barrier_eV": 0.2, "hole_barrier_eV": 0.2, "interface_dipole_eV": 0.2}, "definitions": {"electron_barrier_eV": "The substrate's conduction edge less the Fermi level.", "hole_barrier_eV": "The Fermi level less the substrate's valence edge.", "work_of_separation_J_per_m2": "The energy to part the interface into two relaxed slabs, with the film still strained.", "shortest_distance_across_A": "The shortest distance between an atom of the substrate and one of the film.", "interface_dipole_eV": "How far joining raises the film's levels against the substrate's, from where a common vacuum level puts them.", "standard_errors": "Rough allowances for tied endings, a field in a slab, charge in r²SCAN's bands or a semimetal's gap on the k-mesh. They aren't statistical, and leave out the method's own error."}, "search": ["the learned potential PET-MAD, with D3's dispersion, relaxed 32 placings of 2 pairs of endings, and has a work of separation of 1.27 J/m² for this one", "Sc₂Te₃ ends, before relaxing and in one cell of its face, in ScTe₂, Sc₂Te₂ at 2.1 Å", "NbGe₂ ends, before relaxing and in one cell of its face, in Nb, Ge₂ at 0.7 Å, Ge at 1.4 Å, Nb₂ at 2.1 Å", "NbGe₂ is chiral, and the search may have laid it in either hand"], "other_endings": ["in the same DFT with NbGe₂ ending in Ge₂, Ge at 0.7 Å, Nb₂ at 1.4 Å, Ge at 2.2 Å, which ranks 0.31 J/m² behind: electron barrier 0.32 eV, hole barrier 0.01 eV, dipole −0.10 eV and work of separation 0.77 J/m², with a bare work function of 4.64 eV for NbGe₂ and Ge–Te nearest across (its joined cell's furthest atom, of Ge, moved 0.32 Å)"], "bonding": "shortest distance across 2.72 Å (Ge–Sc, the film's atom first); contacts within 1.17 times their covalent radii and 0.7 Å of both atoms' shortest: Ge–Sc 4.1 per nm² at 2.72–3.21 Å, Ge–Te 2.1 per nm² at 2.83–2.84 Å, Nb–Te 4.1 per nm² at 2.86–2.90 Å", "structure": {"cell_A": [[-4.768, 6.746, 0.0], [-9.545, -6.746, 0.0], [0.0, 0.0, 50.4]], "symbols": "Te Te Sc Sc Te Te Sc Sc Te Te Te Te Sc Sc Te Te Sc Sc Te Te Te Te Sc Sc Te Te Sc Sc Te Te Te Te Sc Sc Te Te Sc Sc Te Te Te Te Sc Sc Te Te Sc Sc Te Te Te Te Sc Sc Te Te Sc Sc Te Te Te Te Sc Sc Te Te Sc Sc Te Te Te Te Sc Sc Te Te Sc Sc Te Te Ge Ge Ge Nb Nb Ge Ge Ge Nb Ge Ge Ge Nb Nb Ge Ge Ge Nb Ge Ge Ge Nb Nb Ge Ge Ge Nb Ge Ge Ge Nb Nb Ge Ge Ge Nb Ge Ge Ge Nb Nb Ge Ge Ge Nb Ge Ge Ge Nb Nb Ge Ge Ge Nb Ge Ge Ge Nb Nb Ge Ge Ge Nb Ge Ge Ge Nb Nb Ge Ge Ge Nb Ge Ge Ge Nb Nb Ge Ge Ge Nb", "substrate_atoms": 80, "positions_from_the_learned_potential_A": [[-9.68, -1.78, 6.85], [-4.63, 1.78, 6.85], [-11.93, -3.37, 7.4], [-3.58, 0.0, 8.89], [-1.13, 1.58, 9.1], [-13.18, -1.58, 9.1], [-5.96, 3.37, 8.89], [-11.93, -3.37, 11.09], [-4.76, 1.71, 11.02], [-9.55, -1.71, 11.02], [-13.12, -1.69, 13.1], [-1.19, 1.69, 13.1], [-5.96, 3.37, 13.12], [-2.38, 3.37, 15.14], [-9.56, -1.66, 15.15], [-4.75, 1.66, 15.15], [-4.77, 6.75, 15.16], [-5.96, 3.37, 17.18], [-1.19, 1.69, 17.21], [-13.12, -1.69, 17.21], [-4.77, 1.69, 19.28], [-9.54, -1.69, 19.28], [-7.16, 0.0, 19.31], [-8.35, -3.37, 21.33], [-3.56, 5.03, 21.33], [-10.75, -5.03, 21.33], [-10.73, -0.0, 21.34], [-0.0, -0.0, 23.36], [-9.54, -1.69, 23.39], [-4.77, 1.69, 23.39], [-10.73, -5.05, 25.43], [-3.58, 5.04, 25.43], [-10.73, -0.0, 25.49], [-4.78, 6.73, 27.4], [-4.86, 1.81, 27.44], [-9.45, -1.82, 27.44], [-2.39, 3.36, 27.44], [-3.94, 0.26, 29.7], [-13.03, -1.63, 29.49], [-1.27, 1.62, 29.49], [-2.52, -1.78, 6.85], [-11.78, 1.78, 6.85], [-4.77, -3.37, 7.4], [-10.74, 0.0, 8.89], [-8.29, 1.58, 9.1], [-6.03, -1.58, 9.1], [-8.35, -3.37, 8.89], [-4.77, -3.37, 11.09], [-7.15, -5.04, 11.02], [-7.16, 5.04, 11.02], [-5.96, -1.69, 13.1], [-8.35, 1.69, 13.1], [-8.35, -3.37, 13.12], [-4.77, -3.37, 15.14], [-2.4, -1.66, 15.15], [-11.91, 1.66, 15.15], [-7.16, -0.0, 15.16], [-8.35, -3.37, 17.18], [-8.35, 1.69, 17.21], [-5.96, -1.69, 17.21], [-7.16, -5.06, 19.28], [-7.15, 5.06, 19.28], [-0.0, -0.0, 19.31], [-5.96, 3.37, 21.33], [-5.95, -1.71, 21.33], [-8.37, 1.71, 21.33], [-3.58, -0.0, 21.34], [-7.16, 0.0, 23.36], [-2.39, -1.69, 23.39], [-11.93, 1.69, 23.39], [-8.38, 1.7, 25.36], [-5.93, -1.7, 25.36], [-3.57, 0.01, 25.49], [-7.16, -0.01, 27.34], [-11.84, 1.57, 27.73], [-2.48, -1.56, 27.75], [-4.78, -3.37, 27.38], [-10.39, -0.24, 29.66], [-6.03, -1.74, 29.38], [-8.29, 1.73, 29.37], [-10.52, 1.24, 43.55], [-8.56, -1.26, 43.55], [-7.16, -3.39, 42.87], [-8.3, -5.64, 42.08], [-6.02, -1.13, 42.09], [-9.54, -3.38, 41.56], [-8.39, -1.16, 40.71], [-10.7, 1.14, 40.71], [-7.16, -3.39, 39.91], [-8.37, -5.64, 39.27], [-5.94, -1.13, 39.27], [-9.55, -3.39, 38.59], [-10.74, 1.09, 37.79], [-8.35, -1.12, 37.8], [-7.16, -3.39, 37.03], [-5.99, -1.13, 36.32], [-8.32, -5.62, 36.35], [-9.55, -3.37, 35.65], [-10.74, 1.13, 34.9], [-8.34, -1.16, 34.88], [-7.15, -3.38, 34.22], [-8.38, -5.63, 33.57], [-5.98, -1.11, 33.5], [-9.51, -3.31, 32.62], [-8.37, -1.04, 31.87], [-10.98, 1.12, 31.94], [-7.17, -3.3, 31.43], [-0.98, 1.24, 43.55], [-13.33, -1.26, 43.55], [-2.39, 3.36, 42.87], [-3.53, 1.1, 42.08], [-10.79, -1.13, 42.09], [-4.77, 3.36, 41.56], [-13.16, -1.16, 40.71], [-1.16, 1.14, 40.71], [-2.39, 3.36, 39.91], [-3.6, 1.11, 39.27], [-10.71, -1.13, 39.27], [-4.77, 3.36, 38.59], [-1.2, 1.09, 37.79], [-13.12, -1.12, 37.8], [-2.39, 3.36, 37.03], [-10.75, -1.12, 36.34], [-3.57, 1.1, 36.34], [-4.77, 3.35, 35.66], [-1.22, 1.1, 34.99], [-13.1, -1.13, 34.99], [-2.39, 3.36, 34.28], [-3.57, 1.08, 33.5], [-10.75, -1.1, 33.5], [-4.8, 3.29, 32.62], [-13.1, -1.17, 32.25], [-1.23, 1.15, 32.25], [-2.38, 3.37, 31.5], [-5.75, 1.24, 43.55], [-3.78, -1.26, 43.55], [-7.16, 3.36, 42.87], [-8.3, 1.1, 42.08], [-6.02, 5.62, 42.09], [-9.54, 3.36, 41.56], [-3.62, -1.16, 40.71], [-5.93, 1.14, 40.71], [-7.16, 3.36, 39.91], [-8.37, 1.11, 39.27], [-5.94, 5.61, 39.27], [-9.54, 3.36, 38.59], [-5.97, 1.09, 37.79], [-3.58, -1.12, 37.8], [-7.16, 3.36, 37.03], [-6.0, 5.59, 36.35], [-8.32, 1.1, 36.32], [-9.55, 3.36, 35.63], [-5.98, 1.13, 34.89], [-3.57, -1.16, 34.9], [-7.16, 3.35, 34.22], [-8.34, 1.1, 33.5], [-5.94, 5.61, 33.57], [-9.55, 3.36, 32.56], [-3.36, -1.15, 31.94], [-5.94, 1.03, 31.87], [-7.15, 3.28, 31.44]], "relaxed_positions_A": [[-9.68, -1.78, 6.85], [-4.63, 1.78, 6.85], [-11.93, -3.37, 7.4], [-3.58, 0.0, 8.89], [-1.13, 1.58, 9.1], [-13.18, -1.58, 9.1], [-5.96, 3.37, 8.89], [-11.93, -3.37, 11.09], [-4.76, 1.71, 11.02], [-9.55, -1.71, 11.02], [-13.12, -1.69, 13.1], [-1.19, 1.69, 13.1], [-5.96, 3.37, 13.12], [-2.38, 3.37, 15.14], [-9.56, -1.66, 15.15], [-4.75, 1.66, 15.15], [-4.77, 6.75, 15.16], [-5.96, 3.37, 17.18], [-1.19, 1.69, 17.21], [-13.12, -1.69, 17.21], [-4.77, 1.69, 19.28], [-9.54, -1.69, 19.28], [-7.16, 0.0, 19.31], [-8.35, -3.37, 21.33], [-3.56, 5.03, 21.33], [-10.75, -5.03, 21.33], [-10.73, 0.0, 21.34], [0.0, 0.0, 23.36], [-9.54, -1.69, 23.39], [-4.77, 1.69, 23.39], [-10.74, -5.05, 25.42], [-3.58, 5.05, 25.42], [-10.74, -0.01, 25.49], [-4.77, 6.74, 27.41], [-4.85, 1.79, 27.46], [-9.47, -1.8, 27.46], [-2.38, 3.37, 27.47], [-3.86, 0.18, 29.65], [-13.07, -1.67, 29.49], [-1.24, 1.66, 29.49], [-2.52, -1.78, 6.85], [-11.78, 1.78, 6.85], [-4.77, -3.37, 7.4], [-10.74, 0.0, 8.89], [-8.29, 1.58, 9.1], [-6.03, -1.58, 9.1], [-8.35, -3.37, 8.89], [-4.77, -3.37, 11.09], [-7.15, -5.04, 11.02], [-7.16, 5.04, 11.02], [-5.96, -1.69, 13.1], [-8.35, 1.69, 13.1], [-8.35, -3.37, 13.12], [-4.77, -3.37, 15.14], [-2.4, -1.66, 15.15], [-11.91, 1.66, 15.15], [-7.16, 0.0, 15.16], [-8.35, -3.37, 17.18], [-8.35, 1.69, 17.21], [-5.96, -1.69, 17.21], [-7.16, -5.06, 19.28], [-7.15, 5.06, 19.28], [0.0, 0.0, 19.31], [-5.96, 3.37, 21.33], [-5.95, -1.71, 21.33], [-8.37, 1.71, 21.33], [-3.58, 0.0, 21.34], [-7.16, 0.0, 23.36], [-2.39, -1.69, 23.39], [-11.93, 1.69, 23.39], [-8.37, 1.69, 25.37], [-5.94, -1.69, 25.37], [-3.58, 0.01, 25.49], [-7.16, -0.0, 27.4], [-11.86, 1.58, 27.67], [-2.45, -1.59, 27.67], [-4.77, -3.37, 27.36], [-10.45, -0.19, 29.65], [-6.0, -1.76, 29.39], [-8.32, 1.75, 29.39], [-10.52, 1.24, 43.62], [-8.56, -1.26, 43.61], [-7.16, -3.38, 42.94], [-8.3, -5.64, 42.15], [-6.02, -1.12, 42.15], [-9.54, -3.38, 41.63], [-8.39, -1.16, 40.78], [-10.7, 1.14, 40.78], [-7.16, -3.38, 39.98], [-8.37, -5.64, 39.34], [-5.94, -1.13, 39.34], [-9.55, -3.39, 38.66], [-10.74, 1.1, 37.86], [-8.35, -1.12, 37.86], [-7.16, -3.38, 37.1], [-5.99, -1.12, 36.39], [-8.33, -5.63, 36.41], [-9.55, -3.38, 35.7], [-10.75, 1.12, 34.95], [-8.33, -1.14, 34.95], [-7.16, -3.39, 34.31], [-8.4, -5.62, 33.6], [-6.0, -1.14, 33.53], [-9.51, -3.32, 32.68], [-8.34, -1.02, 31.92], [-11.02, 1.11, 31.97], [-7.14, -3.25, 31.55], [-0.98, 1.24, 43.62], [-13.33, -1.26, 43.61], [-2.39, 3.36, 42.94], [-3.53, 1.11, 42.15], [-10.79, -1.12, 42.15], [-4.77, 3.36, 41.63], [-13.16, -1.16, 40.78], [-1.16, 1.14, 40.78], [-2.39, 3.36, 39.98], [-3.6, 1.11, 39.34], [-10.71, -1.13, 39.34], [-4.77, 3.36, 38.66], [-1.2, 1.1, 37.86], [-13.12, -1.12, 37.86], [-2.39, 3.36, 37.1], [-10.74, -1.11, 36.41], [-3.58, 1.09, 36.41], [-4.77, 3.36, 35.7], [-1.24, 1.11, 35.03], [-13.08, -1.13, 35.03], [-2.39, 3.36, 34.31], [-3.61, 1.08, 33.53], [-10.71, -1.1, 33.53], [-4.81, 3.3, 32.68], [-13.03, -1.14, 32.27], [-1.29, 1.12, 32.27], [-2.39, 3.36, 31.53], [-5.75, 1.24, 43.62], [-3.78, -1.26, 43.61], [-7.16, 3.36, 42.94], [-8.3, 1.11, 42.15], [-6.02, 5.62, 42.15], [-9.54, 3.36, 41.63], [-3.62, -1.16, 40.78], [-5.93, 1.14, 40.78], [-7.16, 3.36, 39.98], [-8.37, 1.11, 39.34], [-5.94, 5.61, 39.34], [-9.54, 3.36, 38.66], [-5.97, 1.1, 37.86], [-3.58, -1.12, 37.86], [-7.16, 3.36, 37.1], [-5.99, 5.61, 36.41], [-8.33, 1.1, 36.39], [-9.54, 3.36, 35.68], [-5.99, 1.12, 34.95], [-3.57, -1.14, 34.95], [-7.16, 3.37, 34.31], [-8.32, 1.12, 33.53], [-5.92, 5.6, 33.6], [-9.54, 3.36, 32.68], [-3.3, -1.13, 31.97], [-5.98, 1.0, 31.92], [-7.17, 3.24, 31.55]], "largest_force_eV_per_A": 0.03}, "notes_on_the_results": {"warnings": ["r²SCAN all but closes Sc₂Te₃'s gap, so its edges are less sure.", "The Fermi level has reached r²SCAN's own conduction band, whose carriers hold it back, so the barriers are less sure. The edges are read just behind the relaxed atoms."]}, "run_times": ["structure search with the learned potential PET-MAD and D3 (161 atoms): 244 s on 16 vCPUs (AMD EPYC).", "r²SCAN+rVV10 potentials and edges of a bulk crystal in our DFT code (20 atoms): 26 s on 16 vCPUs (Intel Xeon).", "HSE06 band edges of a bulk crystal in our DFT code (20 atoms): 36 s on 60 vCPUs (AMD EPYC).", "r²SCAN+rVV10 relaxation of a slab in our DFT code, 5 runs (80 to 161 atoms): 101 to 934 s each on 16 vCPUs (Intel Xeon).", "r²SCAN+rVV10 single point of a slab in our DFT code, 2 runs (161 atoms): 247 to 321 s each on 60 vCPUs (AMD EPYC, Intel Xeon).", "r²SCAN+rVV10 single point of a slab in our DFT code, 3 runs (80 to 81 atoms): 109 to 205 s each on 16 vCPUs (Intel Xeon)."]}